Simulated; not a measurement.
{"material": "P-3m1 La₂O₃(0001) on P6₃/mmc SrAgP(0001)", "family": "junctions of semiconductors and insulators", "design": {"substrate": "SrAgP", "film": "La2O3", "fit": 1}, "method": "One abrupt interface between two stoichiometric slabs in vacuum, at 0 K, with the film strained to the substrate. Indices are on the axes of each space group's standard setting. Each crystal was relaxed beforehand in r²SCAN+rVV10 in VASP. The learned potential PET-MAD ranked its faces and endings, and with D3 chose the arrangement, and but for magnetic metals and some other magnets set the film's thinning and inner displacements and each slab's far face, which DFT holds as they are. r²SCAN+rVV10 in our DFT code (PAW, 480 eV, dipole correction) relaxed up to 6 Å on each side of the interface, and the same atoms of each slab alone, for up to three pairs of endings. The values are those of the pair with the highest work of separation less the cost of its two cuts, which is the potential's less what the bare slabs gain in DFT. Band edges are those of the unstrained bulk crystals in HSE06, plus any spin–orbit shift from r²SCAN in VASP, lined up by the atoms' potentials in each slab's middle, and followed to the interface along any field there.", "check_against_measurements": {"summary": "The valence offsets were compared with published measurements on 103 pairs, whatever face was measured, and the conduction offsets on 40, many of them derived from measured gaps. They were 0.91 and 0.93 eV off (root mean square). Half of the valence offsets were within 0.38 eV, but 19 missed by over 1 eV, and the worst by 3.9 eV. Sorted afterwards, those with a face that is said to be made neutral by a partly filled plane, or with a warning of a field, did no better than predicting no change, and those with a gap of over 6 eV were about 1.2 eV off. The work and the dipole are unchecked. About a fifth of the library was added after this comparison: most of its magnets, ordered alloys and semimetals, every crystal of over 24 atoms, and those with Pr, Nd or a noble gas.", "properties": {"valence offset": {"bar": "missed, with a mean error in a change of 0.92 eV, against a bar of 0.35 and 1.76 for predicting no change", "least_change_taken_as_resolved": "0.95 eV"}, "conduction offset": {"bar": "missed, with a mean error in a change of 0.70 eV, against a bar of 0.35 and 1.42 for predicting no change", "least_change_taken_as_resolved": "0.95 eV"}}}, "warnings": ["Nothing tests how far the two crystals would react in time, or whether this interface could be grown. Other faces, endings or oxygen contents can give very different values."], "caution": "Some of these results are doubtful; see the notes after them.", "substrate": {"formula": "SrAgP", "space_group": "P6_3/mmc", "lattice_lengths_A": [4.394, 4.394, 8.251], "face": "(0001)", "cells_in_the_ending": 2, "outer_planes_before_relaxing": "Sr, Ag₂P₂ at 2.1 Å", "on_the_relaxed_bare_face": "each element's outermost atom lies at a depth of 0.0 Å for Sr, 1.5 Å for Ag and 1.5 Å for P", "hse06_gap_eV": 0.94, "r2scan_rvv10_gap_without_spin_orbit_coupling_eV": 0.6, "spin_orbit_coupling_included": true, "bare_ionisation_energy_eV": 1.47, "bare_electron_affinity_eV": 0.52}, "film": {"formula": "La2O3", "space_group": "P-3m1", "lattice_lengths_A": [3.924, 3.924, 6.077], "face": "(0001)", "cells_in_the_ending": 1, "outer_planes_before_relaxing": "O, La at 0.7 Å, O at 2.1 Å", "on_the_relaxed_bare_face": "each element's outermost atom lies at a depth of 0.0 Å for O and 0.7 Å for La", "note": "The lattice lengths are the unstrained crystal's, and the bare levels the strained film's.", "hse06_gap_eV": 5.27, "r2scan_rvv10_gap_without_spin_orbit_coupling_eV": 4.18, "spin_orbit_coupling_included": true, "bare_ionisation_energy_eV": 6.71, "bare_electron_affinity_eV": 1.44}, "fit": "8 cells of La₂O₃(0001) on 6 of SrAgP(0001), with [11-20] along [01-10], in 100.3 Å² and 228 atoms; the film is strained by −3.0% and −3.0% in the plane and +3.9% along its normal", "values": {"valence_offset_eV": -4.45, "conduction_offset_eV": -0.12, "work_of_separation_J_per_m2": 0.7, "shortest_distance_across_A": 2.45, "interface_dipole_eV": 0.79, "alignment": "between types I and II, as the two conduction edges are nearly level"}, "standard_errors": {}, "definitions": {"valence_offset_eV": "The film's valence edge less the substrate's.", "conduction_offset_eV": "The film's conduction edge less the substrate's.", "work_of_separation_J_per_m2": "The energy to part the interface into two relaxed slabs, with the film still strained.", "shortest_distance_across_A": "The shortest distance between an atom of the substrate and one of the film.", "interface_dipole_eV": "How far joining raises the film's levels against the substrate's, from where a common vacuum level puts them."}, "search": ["the learned potential PET-MAD, with D3's dispersion, relaxed 32 placings of 2 pairs of endings, and has a work of separation of 0.76 J/m² for this one", "SrAgP(0001) is made neutral by a partly filled outer plane, and ends, before relaxing and in 2 cells of its face, in Sr, Ag₂P₂ at 2.1 Å", "La₂O₃ ends, before relaxing and in one cell of its face, in O, La at 0.7 Å, O at 2.1 Å"], "other_endings": ["in the same DFT with SrAgP ending in AgP, Sr₂ at 2.1 Å, which ranks 0.41 J/m² behind: valence offset −2.47 eV, conduction offset +1.86 eV, dipole −0.32 eV and work of separation 0.42 J/m², with a bare ionisation energy of 4.56 eV for SrAgP and O–Ag nearest across (its joined cell's furthest atom, of O, moved 1.12 Å)"], "bonding": "shortest distance across 2.45 Å (O–Sr, the film's atom first); contacts within 1.17 times their covalent radii and 0.7 Å of both atoms' shortest: O–Sr 4.0 per nm² at 2.45–2.65 Å, La–Ag 2.0 per nm² at 3.24–3.82 Å, La–P 2.0 per nm² at 3.28–3.42 Å", "structure": {"cell_A": [[-6.591, -3.805, 0.0], [6.591, -11.416, 0.0], [0.0, 0.0, 57.6]], "symbols": "Sr Ag P Ag P Sr Sr Ag P Ag P Sr Sr Ag P Ag P Sr Sr Ag P Ag P Sr Sr Ag P Ag P Sr Sr Ag P Ag P Sr Sr Ag P Ag P Sr Sr Ag P Ag P Sr Sr Ag P Ag P Sr Sr Ag P Ag P Sr Sr Ag P Ag P Sr Sr Ag P Ag P Sr Sr Ag P Ag P Sr Sr Ag P Ag P Sr Sr Ag P Ag P Sr Sr Ag P Ag P Sr Sr Ag P Ag P Sr Sr Ag P Ag P Sr O La O La O O La O La O O La O La O O La O La O O La O La O O La O La O O La O La O O La O La O O La O La O O La O La O O La O La O O La O La O O La O La O O La O La O O La O La O O La O La O O La O La O O La O La O O La O La O O La O La O O La O La O O La O La O O La O La O O La O La O", "substrate_atoms": 108, "positions_from_the_learned_potential_A": [[-2.11, -11.36, 7.01], [-0.12, -5.14, 8.46], [2.2, -6.34, 8.54], [-2.11, -8.83, 8.75], [-0.03, -10.17, 8.9], [4.36, -7.63, 10.76], [0.04, -7.59, 10.7], [2.2, -6.34, 12.79], [0.0, -5.07, 12.79], [0.0, -10.15, 12.79], [-2.2, -8.88, 12.79], [4.39, -7.61, 14.85], [0.0, -7.61, 14.85], [0.0, -5.07, 16.91], [2.2, -6.34, 16.91], [-2.2, -8.88, 16.91], [0.0, -10.15, 16.91], [4.39, -7.61, 18.98], [0.0, -7.61, 18.98], [2.2, -6.34, 21.04], [0.0, -5.07, 21.04], [0.0, -10.15, 21.04], [-2.2, -8.88, 21.04], [4.39, -7.61, 23.1], [0.0, -7.61, 23.1], [0.0, -5.07, 25.16], [2.2, -6.34, 25.16], [-2.2, -8.88, 25.16], [0.0, -10.15, 25.16], [4.35, -7.64, 27.32], [0.04, -7.6, 27.26], [2.29, -6.25, 29.51], [-0.02, -5.09, 29.32], [-0.09, -10.18, 29.3], [-2.17, -8.86, 29.02], [-0.07, -7.63, 31.14], [-4.31, -7.56, 7.01], [-2.31, -1.34, 8.46], [0.0, -2.54, 8.54], [-4.31, -5.02, 8.75], [-2.23, -6.36, 8.9], [2.16, -3.83, 10.76], [-2.15, -3.78, 10.7], [0.0, -2.54, 12.79], [-2.2, -1.27, 12.79], [-2.2, -6.34, 12.79], [-4.39, -5.07, 12.79], [2.2, -3.81, 14.85], [-2.2, -3.81, 14.85], [-2.2, -1.27, 16.91], [0.0, -2.54, 16.91], [-4.39, -5.07, 16.91], [-2.2, -6.34, 16.91], [2.2, -3.81, 18.98], [-2.2, -3.81, 18.98], [0.0, -2.54, 21.04], [-2.2, -1.27, 21.04], [-2.2, -6.34, 21.04], [-4.39, -5.07, 21.04], [2.2, -3.81, 23.1], [-2.2, -3.81, 23.1], [-2.2, -1.27, 25.16], [0.0, -2.54, 25.16], [-4.39, -5.07, 25.16], [-2.2, -6.34, 25.16], [2.15, -3.84, 27.29], [-2.16, -3.79, 27.22], [0.09, -2.47, 29.47], [4.37, -12.7, 29.25], [-2.26, -6.4, 29.22], [-4.36, -5.06, 29.05], [-2.27, -3.85, 30.98], [0.09, -15.17, 7.01], [2.08, -8.95, 8.46], [4.39, -10.15, 8.54], [0.08, -12.64, 8.75], [2.16, -13.97, 8.9], [-0.03, -0.02, 10.76], [2.24, -11.39, 10.7], [4.39, -10.15, 12.79], [2.2, -8.88, 12.79], [2.2, -13.95, 12.79], [0.0, -12.68, 12.79], [0.0, 0.0, 14.85], [2.2, -11.42, 14.85], [2.2, -8.88, 16.91], [4.39, -10.15, 16.91], [0.0, -12.68, 16.91], [2.2, -13.95, 16.91], [0.0, 0.0, 18.98], [2.2, -11.42, 18.98], [4.39, -10.15, 21.04], [2.2, -8.88, 21.04], [2.2, -13.95, 21.04], [0.0, -12.68, 21.04], [0.0, 0.0, 23.1], [2.2, -11.42, 23.1], [2.2, -8.88, 25.16], [4.39, -10.15, 25.16], [0.0, -12.68, 25.16], [2.2, -13.95, 25.16], [6.54, -11.44, 27.29], [2.23, -11.38, 27.25], [4.51, -10.1, 29.51], [2.19, -8.88, 29.44], [-4.47, -2.58, 29.18], [0.03, -12.65, 29.06], [2.12, -11.47, 31.02], [2.62, -8.5, 50.59], [1.52, -10.4, 49.88], [3.72, -10.39, 48.31], [2.61, -8.5, 46.75], [1.52, -10.4, 46.03], [2.62, -8.5, 44.26], [1.52, -10.4, 43.55], [3.71, -10.4, 42.0], [2.62, -8.5, 40.44], [1.52, -10.4, 39.73], [2.63, -8.48, 37.93], [1.5, -10.36, 37.27], [3.72, -10.35, 35.62], [2.62, -8.51, 34.0], [1.56, -10.52, 33.23], [2.62, -4.69, 50.59], [1.52, -6.6, 49.88], [3.72, -6.59, 48.31], [2.61, -4.7, 46.75], [1.52, -6.6, 46.03], [2.62, -4.69, 44.26], [1.52, -6.6, 43.55], [3.71, -6.6, 42.0], [2.62, -4.7, 40.44], [1.52, -6.6, 39.73], [2.62, -4.71, 37.96], [1.53, -6.59, 37.25], [3.67, -6.51, 35.45], [2.67, -4.74, 33.84], [1.35, -6.68, 33.18], [-0.68, -10.4, 50.59], [4.81, -8.5, 49.88], [0.42, -12.3, 48.31], [-0.68, -10.4, 46.75], [4.81, -8.5, 46.03], [-0.68, -10.4, 44.26], [4.81, -8.5, 43.55], [0.42, -12.31, 42.0], [-0.68, -10.4, 40.44], [4.81, -8.5, 39.73], [-0.7, -10.41, 37.92], [4.82, -8.52, 37.22], [0.38, -12.29, 35.62], [-0.67, -10.4, 34.09], [4.82, -8.48, 33.36], [-0.68, -6.6, 50.59], [-1.78, -8.5, 49.88], [0.42, -8.49, 48.31], [-0.68, -6.6, 46.75], [-1.78, -8.5, 46.03], [-0.68, -6.6, 44.26], [-1.78, -8.5, 43.55], [0.42, -8.5, 42.0], [-0.68, -6.6, 40.44], [-1.78, -8.5, 39.73], [-0.67, -6.61, 37.9], [-1.8, -8.51, 37.25], [0.45, -8.52, 35.59], [-0.71, -6.53, 34.35], [-1.6, -8.39, 33.18], [-0.68, -2.79, 50.59], [-1.78, -4.69, 49.88], [0.42, -4.69, 48.31], [-0.68, -2.79, 46.75], [-1.78, -4.69, 46.03], [-0.68, -2.79, 44.26], [-1.78, -4.69, 43.55], [0.42, -4.69, 42.0], [-0.68, -2.79, 40.44], [-1.78, -4.69, 39.73], [-0.66, -2.78, 37.95], [-1.78, -4.68, 37.31], [0.41, -4.71, 35.63], [-0.64, -2.77, 34.21], [-1.82, -4.64, 33.27], [5.91, -10.4, 50.59], [4.81, -12.3, 49.88], [0.42, -0.88, 48.31], [5.91, -10.4, 46.75], [4.81, -12.3, 46.03], [5.91, -10.4, 44.26], [4.81, -12.31, 43.55], [0.42, -0.89, 42.0], [5.91, -10.4, 40.44], [4.81, -12.31, 39.73], [5.9, -10.39, 37.96], [4.84, -12.3, 37.29], [0.42, -0.88, 35.64], [5.92, -10.39, 33.98], [4.75, -12.35, 33.42], [-3.97, -4.69, 50.59], [1.52, -2.79, 49.88], [-2.87, -6.59, 48.31], [-3.98, -4.7, 46.75], [1.52, -2.79, 46.03], [-3.97, -4.69, 44.26], [1.52, -2.79, 43.55], [-2.88, -6.6, 42.0], [-3.98, -4.7, 40.44], [1.52, -2.79, 39.73], [-3.99, -4.71, 37.94], [1.53, -2.82, 37.26], [-2.85, -6.62, 35.62], [-4.01, -4.71, 34.23], [1.54, -2.81, 33.44], [2.62, -12.3, 50.59], [1.52, -14.21, 49.88], [-2.87, -2.78, 48.31], [2.61, -12.31, 46.75], [1.52, -14.21, 46.03], [2.62, -12.31, 44.26], [1.52, -14.21, 43.55], [-2.88, -2.79, 42.0], [2.62, -12.31, 40.44], [1.52, -14.21, 39.73], [2.61, -12.3, 37.88], [1.5, -14.22, 37.29], [-2.85, -2.84, 35.71], [2.64, -12.34, 34.43], [1.62, -14.16, 33.36]], "relaxed_positions_A": [[-2.11, -11.36, 7.01], [-0.12, -5.14, 8.46], [2.2, -6.34, 8.54], [-2.11, -8.83, 8.75], [-0.03, -10.17, 8.9], [4.36, -7.63, 10.76], [0.04, -7.59, 10.7], [2.2, -6.34, 12.79], [0.0, -5.07, 12.79], [0.0, -10.15, 12.79], [-2.2, -8.88, 12.79], [4.39, -7.61, 14.85], [0.0, -7.61, 14.85], [0.0, -5.07, 16.91], [2.2, -6.34, 16.91], [-2.2, -8.88, 16.91], [0.0, -10.15, 16.91], [4.39, -7.61, 18.98], [0.0, -7.61, 18.98], [2.2, -6.34, 21.04], [0.0, -5.07, 21.04], [0.0, -10.15, 21.04], [-2.2, -8.88, 21.04], [4.39, -7.61, 23.1], [0.0, -7.61, 23.1], [0.0, -5.07, 25.16], [2.2, -6.34, 25.16], [-2.2, -8.88, 25.16], [0.0, -10.15, 25.16], [4.38, -7.68, 27.24], [-0.0, -7.63, 27.2], [2.27, -6.43, 29.34], [0.1, -5.06, 29.65], [-0.14, -10.21, 29.23], [-2.23, -8.86, 29.31], [0.02, -7.76, 31.08], [-4.31, -7.56, 7.01], [-2.31, -1.34, 8.46], [0.0, -2.54, 8.54], [-4.31, -5.02, 8.75], [-2.23, -6.36, 8.9], [2.16, -3.83, 10.76], [-2.15, -3.78, 10.7], [0.0, -2.54, 12.79], [-2.2, -1.27, 12.79], [-2.2, -6.34, 12.79], [-4.39, -5.07, 12.79], [2.2, -3.81, 14.85], [-2.2, -3.81, 14.85], [-2.2, -1.27, 16.91], [0.0, -2.54, 16.91], [-4.39, -5.07, 16.91], [-2.2, -6.34, 16.91], [2.2, -3.81, 18.98], [-2.2, -3.81, 18.98], [0.0, -2.54, 21.04], [-2.2, -1.27, 21.04], [-2.2, -6.34, 21.04], [-4.39, -5.07, 21.04], [2.2, -3.81, 23.1], [-2.2, -3.81, 23.1], [-2.2, -1.27, 25.16], [0.0, -2.54, 25.16], [-4.39, -5.07, 25.16], [-2.2, -6.34, 25.16], [2.18, -3.8, 27.3], [-2.17, -3.77, 27.21], [0.12, -2.45, 29.54], [4.4, -12.68, 29.29], [-2.21, -6.37, 29.35], [-4.32, -5.08, 29.21], [-2.29, -3.74, 30.99], [0.09, -15.17, 7.01], [2.08, -8.95, 8.46], [4.39, -10.15, 8.54], [0.08, -12.64, 8.75], [2.16, -13.97, 8.9], [-0.03, -0.02, 10.76], [2.24, -11.39, 10.7], [4.39, -10.15, 12.79], [2.2, -8.88, 12.79], [2.2, -13.95, 12.79], [0.0, -12.68, 12.79], [0.0, 0.0, 14.85], [2.2, -11.42, 14.85], [2.2, -8.88, 16.91], [4.39, -10.15, 16.91], [0.0, -12.68, 16.91], [2.2, -13.95, 16.91], [0.0, 0.0, 18.98], [2.2, -11.42, 18.98], [4.39, -10.15, 21.04], [2.2, -8.88, 21.04], [2.2, -13.95, 21.04], [0.0, -12.68, 21.04], [0.0, 0.0, 23.1], [2.2, -11.42, 23.1], [2.2, -8.88, 25.16], [4.39, -10.15, 25.16], [0.0, -12.68, 25.16], [2.2, -13.95, 25.16], [6.55, -11.45, 27.28], [2.23, -11.41, 27.2], [4.51, -10.12, 29.47], [2.18, -8.93, 29.3], [-4.49, -2.58, 29.19], [0.01, -12.68, 29.12], [2.09, -11.42, 30.97], [2.62, -8.47, 50.54], [1.52, -10.37, 49.84], [3.72, -10.36, 48.26], [2.62, -8.47, 46.71], [1.52, -10.37, 45.98], [2.62, -8.47, 44.22], [1.52, -10.37, 43.51], [3.72, -10.37, 41.95], [2.62, -8.47, 40.39], [1.52, -10.37, 39.69], [2.6, -8.45, 37.89], [1.51, -10.35, 37.2], [3.68, -10.33, 35.6], [2.62, -8.4, 33.98], [1.52, -10.43, 33.23], [2.62, -4.66, 50.54], [1.52, -6.57, 49.84], [3.72, -6.56, 48.26], [2.62, -4.66, 46.71], [1.52, -6.56, 45.98], [2.62, -4.66, 44.22], [1.52, -6.57, 43.51], [3.72, -6.57, 41.95], [2.62, -4.66, 40.39], [1.52, -6.57, 39.69], [2.63, -4.68, 37.87], [1.53, -6.55, 37.14], [3.84, -6.78, 35.61], [2.54, -4.61, 32.01], [1.43, -6.58, 32.98], [-0.67, -10.37, 50.54], [4.82, -8.47, 49.84], [0.43, -12.27, 48.26], [-0.68, -10.37, 46.71], [4.82, -8.47, 45.98], [-0.67, -10.37, 44.22], [4.82, -8.47, 43.51], [0.42, -12.27, 41.95], [-0.68, -10.37, 40.39], [4.82, -8.47, 39.69], [-0.68, -10.34, 37.87], [4.81, -8.47, 37.13], [0.41, -12.29, 35.58], [-0.78, -10.31, 34.01], [4.81, -8.44, 33.3], [-0.67, -6.57, 50.54], [-1.77, -8.47, 49.84], [0.43, -8.46, 48.26], [-0.68, -6.57, 46.71], [-1.77, -8.47, 45.98], [-0.67, -6.57, 44.22], [-1.77, -8.47, 43.51], [0.42, -8.47, 41.95], [-0.68, -6.57, 40.39], [-1.77, -8.47, 39.69], [-0.64, -6.61, 37.9], [-1.79, -8.46, 37.14], [0.39, -8.41, 35.5], [-0.72, -6.47, 34.18], [-1.68, -8.35, 33.0], [-0.67, -2.76, 50.54], [-1.77, -4.66, 49.84], [0.43, -4.66, 48.26], [-0.68, -2.76, 46.71], [-1.77, -4.66, 45.98], [-0.67, -2.76, 44.22], [-1.77, -4.66, 43.51], [0.42, -4.66, 41.95], [-0.68, -2.76, 40.39], [-1.77, -4.66, 39.69], [-0.64, -2.71, 37.92], [-1.78, -4.65, 37.24], [0.15, -4.66, 35.69], [-0.57, -2.8, 34.15], [-1.82, -4.58, 33.24], [5.92, -10.37, 50.54], [4.82, -12.27, 49.84], [0.43, -0.85, 48.26], [5.91, -10.37, 46.71], [4.82, -12.27, 45.98], [5.92, -10.37, 44.22], [4.82, -12.27, 43.51], [0.42, -0.86, 41.95], [5.92, -10.37, 40.39], [4.82, -12.27, 39.69], [5.92, -10.39, 37.9], [4.84, -12.27, 37.2], [0.5, -0.93, 35.56], [5.95, -10.36, 33.81], [4.8, -12.33, 33.45], [-3.97, -4.66, 50.54], [1.52, -2.76, 49.84], [-2.87, -6.56, 48.26], [-3.97, -4.66, 46.71], [1.52, -2.76, 45.98], [-3.97, -4.66, 44.22], [1.52, -2.76, 43.51], [-2.87, -6.57, 41.95], [-3.97, -4.66, 40.39], [1.52, -2.76, 39.69], [-4.03, -4.68, 37.93], [1.54, -2.78, 37.17], [-2.73, -6.32, 35.69], [-3.99, -4.77, 34.13], [1.59, -2.89, 33.22], [2.62, -12.27, 50.54], [1.52, -14.18, 49.84], [-2.87, -2.75, 48.26], [2.62, -12.28, 46.71], [1.52, -14.18, 45.98], [2.62, -12.27, 44.22], [1.52, -14.18, 43.51], [-2.87, -2.76, 41.95], [2.62, -12.27, 40.39], [1.52, -14.18, 39.69], [2.62, -12.26, 37.85], [1.51, -14.2, 37.2], [-2.88, -2.77, 35.69], [2.65, -12.3, 34.34], [1.65, -14.16, 33.34]], "largest_force_eV_per_A": 0.041}, "notes_on_the_results": {"warnings": ["Alone, the slab of SrAgP has states deep in its gap, as a face that isn't fully reconstructed does. Its bare levels, the dipole and the work may therefore be far from a real surface's, and so may the line-up where the crystals hardly bond.", "In the slab of La₂O₃, the elements' potentials have shifted from the bulk's by amounts that differ by 0.31 eV, and their mean places its edges.", "The joined cell has rearranged, moving an atom of La in La₂O₃ by 2.1 Å, and another search could end elsewhere."]}, "run_times": ["structure search with the learned potential PET-MAD and D3 (228 atoms): 268 s on 16 vCPUs (AMD EPYC).", "r²SCAN+rVV10 potentials and edges of a bulk crystal in our DFT code, 2 runs (5 to 6 atoms): 4 to 6 s each on 16 vCPUs (AMD EPYC).", "HSE06 band edges of a bulk crystal in our DFT code, 2 runs (5 to 6 atoms): 7 to 20 s each on 16 vCPUs (AMD EPYC, Intel Xeon).", "r²SCAN+rVV10 relaxation of a slab in our DFT code, 5 runs (108 to 228 atoms): 111 to 3,065 s each on 16 vCPUs (AMD EPYC, Intel Xeon).", "r²SCAN+rVV10 single point of a slab in our DFT code (228 atoms): 1,941 s on 60 vCPUs (Intel Xeon).", "r²SCAN+rVV10 single point of a slab in our DFT code (108 atoms): 767 s on 16 vCPUs (Intel Xeon).", "r²SCAN+rVV10 single point of a slab in our DFT code, 2 runs (108 to 120 atoms): 71 to 171 s each on 16 vCPUs (AMD EPYC, Intel Xeon).", "r²SCAN+rVV10 single point of a slab in our DFT code (228 atoms): 567 s on 60 vCPUs (Intel Xeon)."]}